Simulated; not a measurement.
{"series": "Single impacts of Ar at 35 eV on a rearranged form of amorphous SiO₂ with F, along the normal", "what_changes": "the aim", "about": "These values are gathered from the members' own records, and the series may have further members that aren't given here. A pair of members is compared in the methods that have both. The methods disagree on it if two put it in opposite orders, each by more than any stated margin, and it's otherwise too close to tell if one is within that margin. Signs are counted likewise. A percentage is null where the mean size is within the margin. Agreement between methods doesn't show that they're right.", "quantities": [{"quantity": "the share of its energy that the projectile takes away, in %", "methods_and_checks": ["Each value is from one trajectory of a neutral atom into a slab at rest, by Born–Oppenheimer dynamics in VASP in the functional that is named. It hasn't been checked against measurements. The periodic cells are small, which can change what leaves and the damage. Such cells were tested against much larger ones with Ar, on a learned potential. Where either cell lost an atom off its top, both lost as many in about 70%. The counts of broken bonds differed by 28% of their mean. Bonds are judged by distance."], "members": [{"member": "a point 0.1 Å from the highest Si atom", "note": "In r²SCAN: The Ar is reflected, and keeps 3.99 eV (11.4% of its energy). Nothing else leaves within 234 fs. Once relaxed, atoms of the slab that have moved by over 1 Å: 1 Si, 1 O and 1 F (the deepest began 1.6 Å beneath the host's top). The furthest move is 7.20 Å. Bonds between its remaining atoms that are broken: 1 Si–F. New ones: 1 Si–O and 1 Si–F (1.71 to 1.80 Å).", "r²SCAN": 11.4}, {"member": "a point 0.1 Å from the highest atom, which is F", "note": "In r²SCAN: The Ar is reflected, and keeps 0.35 eV (1.0% of its energy). Nothing else leaves within 864 fs. Once relaxed, atoms of the slab that have moved by over 1 Å: 1 Si and 1 F (the deepest began 0.4 Å beneath the host's top). The furthest move is 10.18 Å. Bonds between its remaining atoms that are broken: 1 Si–F. New ones: 1 Si–F and 1 Si–O (1.69 to 1.82 Å). Its own record lists a doubt.", "r²SCAN": 1.0}, {"member": "a point 0.1 Å from the middle of the widest gap between the top atoms", "note": "In r²SCAN: The Ar is reflected, and keeps 1.53 eV (4.4% of its energy). Nothing else leaves within 489 fs. No bond is left broken or new. Its own record lists a doubt.", "r²SCAN": 4.4}, {"member": "point 1 of an evenly scattered sequence", "note": "In r²SCAN: The Ar is reflected, and keeps 0.35 eV (1.0% of its energy). Nothing else leaves within 541 fs. Once relaxed, atoms of the slab that have moved by over 1 Å: 1 Si, 2 O and 1 F (the deepest began 7.2 Å beneath the host's top), of which 1 took a like atom's place. The furthest move is 3.52 Å. Bonds between its remaining atoms that are broken: 3 Si–O and 1 Si–F. New ones: 2 Si–O, 1 Si–Si, 1 O–O and 1 Si–F (1.47 to 2.44 Å). Its own record lists a doubt.", "r²SCAN": 1.0}]}, {"quantity": "the projectile's greatest depth beneath the host's highest atom, in Å", "methods_and_checks": ["Each value is from one trajectory of a neutral atom into a slab at rest, by Born–Oppenheimer dynamics in VASP in the functional that is named. It hasn't been checked against measurements."], "members": [{"member": "a point 0.1 Å from the highest Si atom", "r²SCAN": -0.81}, {"member": "a point 0.1 Å from the highest atom, which is F", "note": "Its own record lists a doubt.", "r²SCAN": 3.77}, {"member": "a point 0.1 Å from the middle of the widest gap between the top atoms", "note": "Its own record lists a doubt.", "r²SCAN": 4.04}, {"member": "point 1 of an evenly scattered sequence", "note": "Its own record lists a doubt.", "r²SCAN": 1.44}]}, {"quantity": "the greatest kinetic energy of any of the slab's atoms, in eV", "methods_and_checks": ["Each value is from one trajectory of a neutral atom into a slab at rest, by Born–Oppenheimer dynamics in VASP in the functional that is named. It hasn't been checked against measurements."], "members": [{"member": "a point 0.1 Å from the highest Si atom", "r²SCAN": 14.55}, {"member": "a point 0.1 Å from the highest atom, which is F", "note": "Its own record lists a doubt.", "r²SCAN": 18.26}, {"member": "a point 0.1 Å from the middle of the widest gap between the top atoms", "note": "Its own record lists a doubt.", "r²SCAN": 8.71}, {"member": "point 1 of an evenly scattered sequence", "note": "Its own record lists a doubt.", "r²SCAN": 20.68}]}, {"quantity": "the potential energy at the step with the greatest force on the projectile, in eV", "methods_and_checks": ["Single points in VASP on structures from one r²SCAN trajectory for each member, counted from the slab at rest and the projectile far away. All the methods share those structures, and what an impact leaves is partly chance, so their agreement doesn't make a jump between members a trend. No such energy has been checked against a measurement."], "members": [{"member": "a point 0.1 Å from the highest Si atom", "r²SCAN": 9.09, "r²SCAN+rVV10": 9.01, "PBEsol": 8.56, "RPBE": 9.33}, {"member": "a point 0.1 Å from the highest atom, which is F", "note": "Its own record lists a doubt.", "r²SCAN": 14.14, "r²SCAN+rVV10": 14.07, "PBEsol": 13.57, "RPBE": 14.38}, {"member": "a point 0.1 Å from the middle of the widest gap between the top atoms", "note": "Its own record lists a doubt.", "r²SCAN": 17.03, "r²SCAN+rVV10": 16.78, "PBEsol": 15.96, "RPBE": 17.3}, {"member": "point 1 of an evenly scattered sequence", "note": "Its own record lists a doubt.", "r²SCAN": 11.63, "r²SCAN+rVV10": 11.51, "PBEsol": 11.01, "RPBE": 11.92, "HSE06": 11.59}], "agreement": {"margin": 0.2, "all methods": {"on_each_member's_sign": {"agree": 4, "disagree": 0}, "on_each_pair's_order": {"agree": 6, "disagree": 0}}, "r²SCAN+rVV10 against r²SCAN": {"on_each_member's_sign": {"agree": 4, "disagree": 0}, "on_each_pair's_order": {"agree": 6, "disagree": 0}, "mean_difference": -0.13, "mean_absolute_difference_as_percent_of_the_mean_size": 1.0, "mean_absolute_difference_in_changes_between_members_as_percent_of_their_mean_size": 2.2}, "PBEsol against r²SCAN": {"on_each_member's_sign": {"agree": 4, "disagree": 0}, "on_each_pair's_order": {"agree": 6, "disagree": 0}, "mean_difference": -0.698, "mean_absolute_difference_as_percent_of_the_mean_size": 5.4, "mean_absolute_difference_in_changes_between_members_as_percent_of_their_mean_size": 6.3}, "RPBE against r²SCAN": {"on_each_member's_sign": {"agree": 4, "disagree": 0}, "on_each_pair's_order": {"agree": 6, "disagree": 0}, "mean_difference": 0.26, "mean_absolute_difference_as_percent_of_the_mean_size": 2.0, "mean_absolute_difference_in_changes_between_members_as_percent_of_their_mean_size": 0.7}}}, {"quantity": "the lasting energy of the relaxed slab and of all that left it, in eV", "methods_and_checks": ["Single points in VASP on structures from one r²SCAN trajectory for each member, counted from the slab at rest and the projectile far away. All the methods share those structures, and what an impact leaves is partly chance, so their agreement doesn't make a jump between members a trend. No such energy has been checked against a measurement. The periodic cells are small, which can change what leaves and the damage. Such cells were tested against much larger ones with Ar, on a learned potential. Where either cell lost an atom off its top, both lost as many in about 70%. The counts of broken bonds differed by 28% of their mean. Bonds are judged by distance."], "members": [{"member": "a point 0.1 Å from the highest Si atom", "r²SCAN": 3.96, "r²SCAN+rVV10": 3.89, "PBEsol": 3.51, "RPBE": 3.66}, {"member": "a point 0.1 Å from the highest atom, which is F", "note": "Its own record lists a doubt.", "r²SCAN": 4.72, "r²SCAN+rVV10": 4.67, "PBEsol": 4.33, "RPBE": 4.6}, {"member": "a point 0.1 Å from the middle of the widest gap between the top atoms", "note": "No bond is left broken or new. Its own record lists a doubt."}, {"member": "point 1 of an evenly scattered sequence", "note": "Its own record lists a doubt.", "r²SCAN": 10.51, "r²SCAN+rVV10": 10.49, "PBEsol": 9.6, "RPBE": 9.68}], "agreement": {"margin": 0.3, "all methods": {"on_each_member's_sign": {"agree": 3, "disagree": 0}, "on_each_pair's_order": {"agree": 3, "disagree": 0}}, "r²SCAN+rVV10 against r²SCAN": {"on_each_member's_sign": {"agree": 3, "disagree": 0}, "on_each_pair's_order": {"agree": 3, "disagree": 0}, "mean_difference": -0.0467, "mean_absolute_difference_as_percent_of_the_mean_size": 0.7, "mean_absolute_difference_in_changes_between_members_as_percent_of_their_mean_size": 0.8}, "PBEsol against r²SCAN": {"on_each_member's_sign": {"agree": 3, "disagree": 0}, "on_each_pair's_order": {"agree": 3, "disagree": 0}, "mean_difference": -0.583, "mean_absolute_difference_as_percent_of_the_mean_size": 9.1, "mean_absolute_difference_in_changes_between_members_as_percent_of_their_mean_size": 7.9}, "RPBE against r²SCAN": {"on_each_member's_sign": {"agree": 3, "disagree": 0}, "on_each_pair's_order": {"agree": 3, "disagree": 0}, "mean_difference": -0.417, "mean_absolute_difference_as_percent_of_the_mean_size": 6.5, "mean_absolute_difference_in_changes_between_members_as_percent_of_their_mean_size": 10.8}}}]}